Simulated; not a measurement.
{"series": "Ordered monolayers: R–COOH → RCOO* + ½ H₂; bare Co(0001); 2.72 molecules per nm²", "what_changes": "the tail", "about": "These values are gathered from the members' own records, and the series may have further members that aren't given here. A pair of members is compared in the methods that have both. The methods disagree on it if two put it in opposite orders, each by more than any stated margin, and it's otherwise too close to tell if one is within that margin. Signs are counted likewise. A percentage is null where the mean size is within the margin. Agreement between methods doesn't show that they're right.", "quantities": [{"quantity": "the energy of the equation, per molecule, in eV", "methods_and_checks": ["Plane-wave PAW DFT in VASP 6.6.1, at 0 K with no vibrations. rev-vdW-DF2 relaxed the structures, and r²SCAN+rVV10, optB88-vdW and BEEF-vdW are single points on those. These calculations missed our marks against measured monolayers, as their changes of work function are off by 69 to 87%, mostly too negative, and their energies are unchecked. A second, harder search of 55 random layers found a packing over 0.1 eV lower for 3 of them, by up to 0.3 eV (16%). It moved their changes of work function, which depend strongly on the packing, by about 0.14 eV (12%) on average, and by up to 1.6 eV."], "members": [{"member": "R = 1H,1H,2H,2H-perfluorohexyl", "rev-vdW-DF2": -1.34, "r²SCAN+rVV10": -1.46, "optB88-vdW": -1.67, "BEEF-vdW": -1.11}, {"member": "R = pentafluorophenyl", "note": "A ring has leant over, and binds the metal through its own carbons, so its values are unlike an upright layer's, which in BEEF-vdW is often the lower.", "rev-vdW-DF2": -1.46, "r²SCAN+rVV10": -1.4, "optB88-vdW": -1.52, "BEEF-vdW": -0.49}, {"member": "R = 1H,1H,2H,2H-perfluorodecyl", "rev-vdW-DF2": -1.56, "r²SCAN+rVV10": -1.7, "optB88-vdW": -2.06, "BEEF-vdW": -1.5}], "agreement": {"margin": 0.1, "all methods": {"on_each_member's_sign": {"agree": 3, "disagree": 0}, "on_each_pair's_order": {"agree": 1, "disagree": 1, "too_close_to_tell": 1}}, "r²SCAN+rVV10 against rev-vdW-DF2": {"on_each_member's_sign": {"agree": 3, "disagree": 0}, "on_each_pair's_order": {"agree": 1, "disagree": 0, "too_close_to_tell": 2}, "mean_difference": -0.0667, "mean_absolute_difference_as_percent_of_the_mean_size": 7.3, "mean_absolute_difference_in_changes_between_members_as_percent_of_their_mean_size": 90.9}, "optB88-vdW against rev-vdW-DF2": {"on_each_member's_sign": {"agree": 3, "disagree": 0}, "on_each_pair's_order": {"agree": 1, "disagree": 1, "too_close_to_tell": 1}, "mean_difference": -0.297, "mean_absolute_difference_as_percent_of_the_mean_size": 20.4, "mean_absolute_difference_in_changes_between_members_as_percent_of_their_mean_size": 200.0}, "BEEF-vdW against rev-vdW-DF2": {"on_each_member's_sign": {"agree": 3, "disagree": 0}, "on_each_pair's_order": {"agree": 1, "disagree": 1, "too_close_to_tell": 1}, "mean_difference": 0.42, "mean_absolute_difference_as_percent_of_the_mean_size": 28.9, "mean_absolute_difference_in_changes_between_members_as_percent_of_their_mean_size": 413.6}}}, {"quantity": "the change of work function, in eV", "methods_and_checks": ["Plane-wave PAW DFT in VASP 6.6.1, at 0 K with no vibrations. rev-vdW-DF2 relaxed the structures, and r²SCAN+rVV10, optB88-vdW and BEEF-vdW are single points on those. These calculations missed our marks against measured monolayers, as their changes of work function are off by 69 to 87%, mostly too negative, and their energies are unchecked. A second, harder search of 55 random layers found a packing over 0.1 eV lower for 3 of them, by up to 0.3 eV (16%). It moved their changes of work function, which depend strongly on the packing, by about 0.14 eV (12%) on average, and by up to 1.6 eV."], "members": [{"member": "R = 1H,1H,2H,2H-perfluorohexyl", "rev-vdW-DF2": -0.62, "r²SCAN+rVV10": -0.7, "optB88-vdW": -0.57, "BEEF-vdW": -0.46}, {"member": "R = pentafluorophenyl", "note": "A ring has leant over, and binds the metal through its own carbons, so its values are unlike an upright layer's, which in BEEF-vdW is often the lower.", "rev-vdW-DF2": 0.77, "r²SCAN+rVV10": 0.73, "optB88-vdW": 0.85, "BEEF-vdW": 1.01}, {"member": "R = 1H,1H,2H,2H-perfluorodecyl", "rev-vdW-DF2": 0.27, "r²SCAN+rVV10": 0.18, "optB88-vdW": 0.32, "BEEF-vdW": 0.43}], "agreement": {"margin": 0.3, "all methods": {"on_each_member's_sign": {"agree": 2, "disagree": 0, "too_close_to_tell": 1}, "on_each_pair's_order": {"agree": 3, "disagree": 0}}, "r²SCAN+rVV10 against rev-vdW-DF2": {"on_each_member's_sign": {"agree": 2, "disagree": 0, "too_close_to_tell": 1}, "on_each_pair's_order": {"agree": 3, "disagree": 0}, "mean_difference": -0.07, "mean_absolute_difference_as_percent_of_the_mean_size": 12.7, "mean_absolute_difference_in_changes_between_members_as_percent_of_their_mean_size": 3.6}, "optB88-vdW against rev-vdW-DF2": {"on_each_member's_sign": {"agree": 2, "disagree": 0, "too_close_to_tell": 1}, "on_each_pair's_order": {"agree": 3, "disagree": 0}, "mean_difference": 0.06, "mean_absolute_difference_as_percent_of_the_mean_size": 10.8, "mean_absolute_difference_in_changes_between_members_as_percent_of_their_mean_size": 2.2}, "BEEF-vdW against rev-vdW-DF2": {"on_each_member's_sign": {"agree": 2, "disagree": 0, "too_close_to_tell": 1}, "on_each_pair's_order": {"agree": 3, "disagree": 0}, "mean_difference": 0.187, "mean_absolute_difference_as_percent_of_the_mean_size": 33.7, "mean_absolute_difference_in_changes_between_members_as_percent_of_their_mean_size": 5.8}}}]}